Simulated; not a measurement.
{"series": "Interstitials diffusing along the coincidence interface of Al3Sc(111) with Si-terminated 3C-SiC(111)", "what_changes": "the moving element", "about": "These values are gathered from the members' own records, and the series may have further members that aren't given here. A pair of members is compared in the methods that have both. The methods disagree on it if two put it in opposite orders, each by more than any stated margin, and it's otherwise too close to tell if one is within that margin. Signs are counted likewise. A percentage is null where the mean size is within the margin. Agreement between methods doesn't show that they're right.", "quantities": [{"quantity": "migration barrier in the easiest direction, in eV", "methods_and_checks": ["r²SCAN forms and saddles in the DFT code, from a learned potential's search, with the other methods as single points on those structures, scaled to their own lattices. They're at 0 K, with one defect in a small periodic cell. Each migration barrier counts from the lowest state in its own cell, so an interface that binds the mover can have a higher one than the crystal and still carry more. A migration barrier leaves out the cost of forming the defect. Antisites weren't sought beside a guest, while one of the host's own defects stands for any small group that was found with that atom less or more. Guests weren't tried inside the liner or cap. This sort missed its lab check, of activation energies along wires' interfaces. Differences between liners or caps were off by 0.39 eV, or 128% of their measured size. Real liners and caps are often amorphous, and ours are crystals."], "members": [{"member": "H as an interstitial", "r²SCAN": 0.8, "PBEsol": 0.65, "RPBE": 0.71}, {"member": "C as an interstitial", "r²SCAN": 1.98, "PBEsol": 1.7, "RPBE": 1.7}, {"member": "N as an interstitial", "r²SCAN": 2.48, "PBEsol": 2.1, "RPBE": 2.13}, {"member": "O as an interstitial", "r²SCAN": 1.86, "PBEsol": 1.55, "RPBE": 1.57}, {"member": "the Al interstitial", "note": "For the Al interstitial, at the interface: the host can rebuild around it into a structure that is 0.59 eV lower in r²SCAN, at the relaxations' settings. That was set aside, so its forms here are only metastable, and a route through rebuilt ones might have a lower top.", "r²SCAN": 0.38, "PBEsol": 0.54, "RPBE": 0.33}, {"member": "the Sc interstitial", "note": "At the interface its lowest form is Sc on Al and what that has displaced, which in r²SCAN is 0.81 eV under the lowest listed one with no antisite. In the perfect crystal its lowest form is Sc on Al and what that has displaced, which in r²SCAN is 0.26 eV under the lowest listed one with no antisite. For the Sc interstitial, at the interface: its lowest form has an atom on another element's site, and might come apart. For the Sc interstitial, at the interface: its route along [10-1] passes a form with an atom on another element's site, and such routes weren't sought systematically. For the Sc interstitial, at the interface: its highest hop along [10-1] moves 5 atoms at once, by 9.4 Å in all, in a cell only 11.6 Å wide, so its barrier may depend on that width.", "r²SCAN": 1.92, "PBEsol": 1.76, "RPBE": 1.76}], "agreement": {"margin": 0.05, "all methods": {"on_each_member's_sign": {"agree": 6, "disagree": 0}, "on_each_pair's_order": {"agree": 14, "disagree": 1}}, "PBEsol against r²SCAN": {"on_each_member's_sign": {"agree": 6, "disagree": 0}, "on_each_pair's_order": {"agree": 14, "disagree": 1}, "mean_difference": -0.187, "mean_absolute_difference_as_percent_of_the_mean_size": 15.3, "mean_absolute_difference_in_changes_between_members_as_percent_of_their_mean_size": 23.4}, "RPBE against r²SCAN": {"on_each_member's_sign": {"agree": 6, "disagree": 0}, "on_each_pair's_order": {"agree": 14, "disagree": 1}, "mean_difference": -0.203, "mean_absolute_difference_as_percent_of_the_mean_size": 13.0, "mean_absolute_difference_in_changes_between_members_as_percent_of_their_mean_size": 15.7}}}, {"quantity": "segregation energy of the lowest state, in eV (negative where it's bound)", "methods_and_checks": ["r²SCAN forms and saddles in the DFT code, from a learned potential's search, with the other methods as single points on those structures, scaled to their own lattices. They're at 0 K, with one defect in a small periodic cell. Each migration barrier counts from the lowest state in its own cell, so an interface that binds the mover can have a higher one than the crystal and still carry more. A migration barrier leaves out the cost of forming the defect. Antisites weren't sought beside a guest, while one of the host's own defects stands for any small group that was found with that atom less or more. Guests weren't tried inside the liner or cap. This sort missed its lab check, of activation energies along wires' interfaces. Differences between liners or caps were off by 0.39 eV, or 128% of their measured size. Real liners and caps are often amorphous, and ours are crystals."], "members": [{"member": "H as an interstitial", "r²SCAN": -0.96, "PBEsol": -0.74, "RPBE": -0.84}, {"member": "C as an interstitial", "r²SCAN": -0.77, "PBEsol": -0.47, "RPBE": -0.6}, {"member": "N as an interstitial", "r²SCAN": -1.87, "PBEsol": -1.45, "RPBE": -1.61}, {"member": "O as an interstitial", "r²SCAN": -1.56, "PBEsol": -1.33, "RPBE": -1.28}, {"member": "the Al interstitial", "note": "For the Al interstitial, at the interface: the host can rebuild around it into a structure that is 0.59 eV lower in r²SCAN, at the relaxations' settings. That was set aside, so its forms here are only metastable, and a route through rebuilt ones might have a lower top.", "r²SCAN": -1.1, "PBEsol": -1.22, "RPBE": -1.01}, {"member": "the Sc interstitial", "note": "At the interface its lowest form is Sc on Al and what that has displaced, which in r²SCAN is 0.81 eV under the lowest listed one with no antisite. In the perfect crystal its lowest form is Sc on Al and what that has displaced, which in r²SCAN is 0.26 eV under the lowest listed one with no antisite. For the Sc interstitial, at the interface: its lowest form has an atom on another element's site, and might come apart. For the Sc interstitial, at the interface: its route along [10-1] passes a form with an atom on another element's site, and such routes weren't sought systematically. For the Sc interstitial, at the interface: its highest hop along [10-1] moves 5 atoms at once, by 9.4 Å in all, in a cell only 11.6 Å wide, so its barrier may depend on that width. For the Sc interstitial, in the perfect crystal: its lowest form has an atom on another element's site, and might come apart. For the Sc interstitial, in the perfect crystal: its route in any direction passes a form with an atom on another element's site, and such routes weren't sought systematically.", "r²SCAN": -2.45, "PBEsol": -2.36, "RPBE": -2.16}], "agreement": {"margin": 0.05, "all methods": {"on_each_member's_sign": {"agree": 6, "disagree": 0}, "on_each_pair's_order": {"agree": 15, "disagree": 0}}, "PBEsol against r²SCAN": {"on_each_member's_sign": {"agree": 6, "disagree": 0}, "on_each_pair's_order": {"agree": 15, "disagree": 0}, "mean_difference": 0.19, "mean_absolute_difference_as_percent_of_the_mean_size": 15.8, "mean_absolute_difference_in_changes_between_members_as_percent_of_their_mean_size": 28.8}, "RPBE against r²SCAN": {"on_each_member's_sign": {"agree": 6, "disagree": 0}, "on_each_pair's_order": {"agree": 15, "disagree": 0}, "mean_difference": 0.202, "mean_absolute_difference_as_percent_of_the_mean_size": 13.9, "mean_absolute_difference_in_changes_between_members_as_percent_of_their_mean_size": 13.5}}}, {"quantity": "migration barrier in the easiest direction less the perfect crystal's, in eV", "methods_and_checks": ["r²SCAN forms and saddles in the DFT code, from a learned potential's search, with the other methods as single points on those structures, scaled to their own lattices. They're at 0 K, with one defect in a small periodic cell. Each migration barrier counts from the lowest state in its own cell, so an interface that binds the mover can have a higher one than the crystal and still carry more. A migration barrier leaves out the cost of forming the defect. Antisites weren't sought beside a guest, while one of the host's own defects stands for any small group that was found with that atom less or more. Guests weren't tried inside the liner or cap. This sort missed its lab check, of activation energies along wires' interfaces. Differences between liners or caps were off by 0.39 eV, or 128% of their measured size. Real liners and caps are often amorphous, and ours are crystals."], "members": [{"member": "H as an interstitial", "r²SCAN": 0.65, "PBEsol": 0.45, "RPBE": 0.57}, {"member": "C as an interstitial", "r²SCAN": 0.01, "PBEsol": -0.21, "RPBE": -0.05}, {"member": "N as an interstitial", "r²SCAN": 1.41, "PBEsol": 1.0, "RPBE": 1.23}, {"member": "O as an interstitial", "r²SCAN": 1.27, "PBEsol": 1.12, "RPBE": 1.05}, {"member": "the Al interstitial", "note": "For the Al interstitial, at the interface: the host can rebuild around it into a structure that is 0.59 eV lower in r²SCAN, at the relaxations' settings. That was set aside, so its forms here are only metastable, and a route through rebuilt ones might have a lower top.", "r²SCAN": 0.31, "PBEsol": 0.5, "RPBE": 0.28}, {"member": "the Sc interstitial", "note": "At the interface its lowest form is Sc on Al and what that has displaced, which in r²SCAN is 0.81 eV under the lowest listed one with no antisite. In the perfect crystal its lowest form is Sc on Al and what that has displaced, which in r²SCAN is 0.26 eV under the lowest listed one with no antisite. For the Sc interstitial, at the interface: its lowest form has an atom on another element's site, and might come apart. For the Sc interstitial, at the interface: its route along [10-1] passes a form with an atom on another element's site, and such routes weren't sought systematically. For the Sc interstitial, at the interface: its highest hop along [10-1] moves 5 atoms at once, by 9.4 Å in all, in a cell only 11.6 Å wide, so its barrier may depend on that width. For the Sc interstitial, in the perfect crystal: its lowest form has an atom on another element's site, and might come apart. For the Sc interstitial, in the perfect crystal: its route in any direction passes a form with an atom on another element's site, and such routes weren't sought systematically.", "r²SCAN": 1.12, "PBEsol": 0.94, "RPBE": 0.98}], "agreement": {"margin": 0.05, "all methods": {"on_each_member's_sign": {"agree": 5, "disagree": 0, "too_close_to_tell": 1}, "on_each_pair's_order": {"agree": 13, "disagree": 1, "too_close_to_tell": 1}}, "PBEsol against r²SCAN": {"on_each_member's_sign": {"agree": 5, "disagree": 0, "too_close_to_tell": 1}, "on_each_pair's_order": {"agree": 13, "disagree": 1, "too_close_to_tell": 1}, "mean_difference": -0.162, "mean_absolute_difference_as_percent_of_the_mean_size": 28.3, "mean_absolute_difference_in_changes_between_members_as_percent_of_their_mean_size": 31.2}, "RPBE against r²SCAN": {"on_each_member's_sign": {"agree": 5, "disagree": 0, "too_close_to_tell": 1}, "on_each_pair's_order": {"agree": 15, "disagree": 0}, "mean_difference": -0.118, "mean_absolute_difference_as_percent_of_the_mean_size": 14.9, "mean_absolute_difference_in_changes_between_members_as_percent_of_their_mean_size": 13.2}}}, {"quantity": "activation energy of that mover's dilute flux in the easiest direction less the perfect crystal's, in eV (with the segregation energy counted)", "methods_and_checks": ["r²SCAN forms and saddles in the DFT code, from a learned potential's search, with the other methods as single points on those structures, scaled to their own lattices. They're at 0 K, with one defect in a small periodic cell. Each migration barrier counts from the lowest state in its own cell, so an interface that binds the mover can have a higher one than the crystal and still carry more. A migration barrier leaves out the cost of forming the defect. Antisites weren't sought beside a guest, while one of the host's own defects stands for any small group that was found with that atom less or more. Guests weren't tried inside the liner or cap. This sort missed its lab check, of activation energies along wires' interfaces. Differences between liners or caps were off by 0.39 eV, or 128% of their measured size. Real liners and caps are often amorphous, and ours are crystals."], "members": [{"member": "H as an interstitial", "r²SCAN": -0.32, "PBEsol": -0.29, "RPBE": -0.28}, {"member": "C as an interstitial", "r²SCAN": -0.76, "PBEsol": -0.69, "RPBE": -0.66}, {"member": "N as an interstitial", "r²SCAN": -0.45, "PBEsol": -0.44, "RPBE": -0.38}, {"member": "O as an interstitial", "r²SCAN": -0.29, "PBEsol": -0.21, "RPBE": -0.23}, {"member": "the Al interstitial", "note": "For the Al interstitial, at the interface: the host can rebuild around it into a structure that is 0.59 eV lower in r²SCAN, at the relaxations' settings. That was set aside, so its forms here are only metastable, and a route through rebuilt ones might have a lower top.", "r²SCAN": -0.8, "PBEsol": -0.72, "RPBE": -0.73}, {"member": "the Sc interstitial", "note": "At the interface its lowest form is Sc on Al and what that has displaced, which in r²SCAN is 0.81 eV under the lowest listed one with no antisite. In the perfect crystal its lowest form is Sc on Al and what that has displaced, which in r²SCAN is 0.26 eV under the lowest listed one with no antisite. For the Sc interstitial, at the interface: its lowest form has an atom on another element's site, and might come apart. For the Sc interstitial, at the interface: its route along [10-1] passes a form with an atom on another element's site, and such routes weren't sought systematically. For the Sc interstitial, at the interface: its highest hop along [10-1] moves 5 atoms at once, by 9.4 Å in all, in a cell only 11.6 Å wide, so its barrier may depend on that width. For the Sc interstitial, in the perfect crystal: its lowest form has an atom on another element's site, and might come apart. For the Sc interstitial, in the perfect crystal: its route in any direction passes a form with an atom on another element's site, and such routes weren't sought systematically.", "r²SCAN": -1.32, "PBEsol": -1.41, "RPBE": -1.18}], "agreement": {"margin": 0.05, "all methods": {"on_each_member's_sign": {"agree": 6, "disagree": 0}, "on_each_pair's_order": {"agree": 13, "disagree": 0, "too_close_to_tell": 2}}, "PBEsol against r²SCAN": {"on_each_member's_sign": {"agree": 6, "disagree": 0}, "on_each_pair's_order": {"agree": 13, "disagree": 0, "too_close_to_tell": 2}, "mean_difference": 0.03, "mean_absolute_difference_as_percent_of_the_mean_size": 9.1, "mean_absolute_difference_in_changes_between_members_as_percent_of_their_mean_size": 15.9}, "RPBE against r²SCAN": {"on_each_member's_sign": {"agree": 6, "disagree": 0}, "on_each_pair's_order": {"agree": 13, "disagree": 0, "too_close_to_tell": 2}, "mean_difference": 0.08, "mean_absolute_difference_as_percent_of_the_mean_size": 12.2, "mean_absolute_difference_in_changes_between_members_as_percent_of_their_mean_size": 9.0}}}]}